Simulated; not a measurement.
{"formula": "Mg4Ir7Sb6", "space_group": "Im-3m", "property": "plasma frequency and Fermi velocity", "method": {"name": "r²SCAN", "program": "The DFT code and BoltzTraP2 26.3.1", "known_error": "In our tests on 28 metals, its plasma frequencies missed the measured ones by 13% in the median and were mostly too high, most of all in the magnets Fe and FeSn, at 1.7 and 2.6 times the measured."}, "notes": ["BoltzTraP2 interpolated the bands from 84 irreducible k-points. The sums over the Fermi surface are at 300 K, without spin–orbit coupling. The plasma frequency is Drude's, unscreened. All electrons are taken to have one mean free path λ, which isn't calculated. Correlations that make electrons heavier are left out."], "values": {"plasma_frequency_eV": 2.43, "rms_fermi_velocity_1e5_m_per_s": 4.24, "resistivity_times_mean_free_path_1e-16_ohm_m2": 37.7}, "structure": {"cell": {"a": 8.523}, "sites": [["Mg", "8c", 0.25, 0.25, 0.25], ["Ir", "2a", 0, 0, 0], ["Ir", "12d", 0.25, 0, 0.5], ["Sb", "12e", 0.3132, 0, 0]], "relaxed_in": "r²SCAN", "starting_structure": "a guess, made by putting other elements into another crystal's structure, and relaxing or resizing it with learned potentials"}, "ground_state": {"method": "r²SCAN", "program": "dft", "energy_above_hull_meV_per_atom": 64, "magnetic_order": "none"}, "notes_on_the_results": {"notes": ["On their own k-mesh, these sums have 0.23 states per eV and atom at the Fermi level."]}, "run_times": {"this_property": ["r²SCAN single point with band energies (17 atoms, 6×6×6 k-mesh, bands at 20 k-points): 37 s on 4 vCPUs (Intel Xeon).", "r²SCAN single point with band energies, 4 runs (17 atoms, 6×6×6 k-mesh): from 11 s (bands at 35 k-points) to 19 s (bands at 320 k-points) on 16 vCPUs, summing to 60 s.", "BoltzTraP2, band interpolation and Boltzmann transport, 3 runs (17 atoms, 5 bands): from 2 s (84 irreducible k-points) to 3 s (35 irreducible k-points) on 4 vCPUs (AMD EPYC), summing to 8 s.", "Together these used 19 vCPU-minutes."]}}